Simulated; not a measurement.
{"formula": "CeNiRhSi2", "space_group": "P4/nmm", "property": "orbital make-up of the electronic states", "method": {"name": "r²SCAN, with Löwdin's projections of the states", "program": "our DFT code", "known_error": "In our tests on 61 crystals, our DFT code and VASP agreed within 0.05 eV on a centre and 1 point on a share nine times in ten, but another choice of orbitals often changes a share by 10 to 60% of itself, and typically moves a centre by 0.1 eV, or by 0.3 for an early metal's d and 0.7 for a metal's p."}, "notes": ["Our DFT code projects the states on free atoms' orbitals, made orthogonal by Löwdin's method, and our own script averages over energy, so counts and shares are approximate.", "A shell's centre is the mean energy of the middle 80% of its filled states, over all its element's atoms, and its marks are the means around their 10% and 90% points. Its count includes its share of the bonds, so a formally empty shell has one too.", "Energies are from the Fermi level, and states are counted down to −12 eV, or −17 for Ce 5d and Si 3p. A shell may have gaps between its marks, so its centre is a mean and needn't be a level. Weight in a distant band can pull a mark far out, and the centre too.", "Densities of states are of both spins, and are converged to about 5%, except beside narrow peaks and in dips. Those at the Fermi level are averaged over about 0.1 eV, so beside a steep edge they take in its tail.", "The rest of the states lies in shells that aren't named, such as most elements' outer s, or in no orbital, as between the atoms. Most metals' empty p shells aren't projected on, so their neighbours' counts and shares take in part of that weight.", "The d shell of Ce is wide enough to take in part of the neighbours' states, so its weight in the filled states and at the Fermi level can be too high.", "These states are calculated without spin–orbit coupling, which would split Ce 4f.", "The remaining notes are on the crystal's structure and ground state.", "r²SCAN leaves the 4f electron of trivalent Ce at the Fermi level, which can make an insulator a metal. A partly filled 4f shell has several states in r²SCAN, and a calculation can end in one that is up to 0.1 eV per atom above the lowest.", "r²SCAN can give a metal moments that are too large, or that the real one lacks, and can choose the wrong order."], "structure": {"origin_choice": 2, "cell": {"a": 4.07, "c": 9.644}, "sites": [["Ce", "2c", 0.25, 0.25, 0.2607], ["Ni", "2c", 0.25, 0.25, 0.6196], ["Rh", "2a", 0.75, 0.25, 0], ["Si", "2b", 0.75, 0.25, 0.5], ["Si", "2c", 0.25, 0.25, 0.865]], "relaxed_in": "r²SCAN", "starting_structure": "a guess, made by putting other elements into another crystal's structure, and relaxing or resizing it with learned potentials"}, "values": {"filled_shells": {"Ce 5d": {"electrons_per_atom": 2.5, "centre_eV": -2.96, "lower_mark_eV": -7.9, "upper_mark_eV": -0.4}, "Ce 4f": {"electrons_per_atom": 1.1, "centre_eV": -0.63, "lower_mark_eV": -2.8, "upper_mark_eV": -0.1}, "Ni 3d": {"electrons_per_atom": 8.8, "centre_eV": -2.5, "lower_mark_eV": -3.9, "upper_mark_eV": -1.3}, "Rh 4d": {"electrons_per_atom": 8.3, "centre_eV": -3.23, "lower_mark_eV": -5.4, "upper_mark_eV": -1.6}, "Si 3p": {"electrons_per_atom": 2.8, "centre_eV": -3.48, "lower_mark_eV": -6.3, "upper_mark_eV": -0.8}}, "states_at_the_fermi_level_per_eV_per_atom": 0.52, "mean_states_per_eV_per_atom_in_ranges_from_the_fermi_level": {"−1.5 to 0 eV": 0.68, "−0.3 to 0 eV": 0.64, "0 to 0.3 eV": 0.63, "0 to 1.5 eV": 1.89}, "shares_at_the_fermi_level_percent": {"Ce 4f": 47, "Ce 5d": 16, "Si 3p": 14, "Ni 3d": 10, "Rh 4d": 7, "the rest": 5}, "states_at_the_fermi_level_per_eV_per_atom_of_its_element": {"Ce 5d": 0.43, "Ce 4f": 1.23, "Ni 3d": 0.26, "Rh 4d": 0.18, "Si 3p": 0.18}}, "ground_state": {"method": "r²SCAN", "program": "our DFT code", "energy_above_hull_meV_per_atom": 0, "magnetic_order": "antiferromagnetic"}, "notes_on_the_results": {"notes": ["Within 1.5 eV of the Fermi level the density of states, per eV and atom and averaged over about 0.1 eV, is highest (4.44) at +1.15 eV. It stays above half of that from +0.98 to +1.38 eV. Within 1.5 eV of the Fermi level it is lowest (0.52) at the Fermi level."]}, "run_times": {"this_property": ["Our DFT code, r²SCAN single point with density of states (40 atoms, 96 k-points, 588-point k-mesh for the density of states, spin-polarised): 8.1 min on 16 vCPUs (Intel Xeon)."]}}